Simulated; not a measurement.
{"formula": "Lu5Ru2O12", "space_group": "C2/m", "property": "magnetic ground state among collinear orders", "method": {"name": "r²SCAN", "program": "dft", "known_error": "On insulators without a U in our tests, it told rightly whether a magnet has a net moment or is an antiferromagnet in 124 of 135, missed measured ordered moments by 0.4 μB on average, and gave an order to 9 of 22 that really have none. Its competing phases and elements may have used one too. Put on one zero, their energies agreed within 0.13 meV per atom in nine of ten, but about one magnetic run in fifty ended in another state."}, "notes": ["The moments are spins alone, and a site's is that within a sphere whose radius is about 0.4 of its atom's shortest bond. That holds only a third to three quarters of a 4d or 5d ion's spin.", "A label such as O1 counts that element's sites, in the structure's order."], "caution": "Some of these results are doubtful; see the notes after them.", "values": {"magnetic_order": "antiferromagnetic", "kind_of_order_is_decided_in_this_method": true, "net_moment_μB_per_formula_unit": 0.0, "site_moments_μB": {"Ru": [0.8, -0.8], "O1": [0.04, -0.04], "O4": [0.14, -0.14]}, "list_of_orders": [{"order": "the ground state's order (spins opposed in none of the Ru–Ru pairs at 2.45 Å, all at 3.11 Å, half at 6.09 Å and none at 7.28 Å)", "energy_meV_per_magnetic_atom": -10.6}, {"order": "spins opposed in none of the Ru–Ru pairs at 2.45 Å, all at 3.11 Å, half at 6.09 Å and all at 7.28 Å", "energy_meV_per_magnetic_atom": -10.6}, {"order": "spins opposed in none of the Ru–Ru pairs at 2.45 Å, none at 3.11 Å, all at 6.09 Å and all at 7.28 Å", "energy_meV_per_magnetic_atom": -1.0}, {"order": "spins opposed in none of the Ru–Ru pairs at 2.45 Å, none at 3.11 Å, all at 6.09 Å and none at 7.28 Å", "energy_meV_per_magnetic_atom": -0.8}, {"order": "parallel spins", "energy_meV_per_magnetic_atom": 0}, {"order": "spins opposed in all of the Ru–Ru pairs at 2.45 Å, all at 3.11 Å, all at 6.09 Å and none at 7.28 Å", "energy_meV_per_magnetic_atom": 16.9}]}, "structure": {"cell": {"a": 12.175, "b": 5.56, "c": 7.276, "beta": 107.69}, "sites": [["Lu", "2a", 0, 0, 0], ["Lu", "4i", 0.3015, 0, 0.1411], ["Lu", "4i", 0.3128, 0, 0.6732], ["Ru", "4h", 0, 0.2207, 0.5], ["O", "4i", 0.0018, 0, 0.2952], ["O", "4i", 0.4988, 0, 0.3203], ["O", "8j", 0.1524, 0.252, 0.072], ["O", "8j", 0.1669, 0.2515, 0.5865]], "relaxed_in": "r²SCAN", "starting_structure": "a guess, made by putting other elements into another crystal's structure, and relaxing or resizing it with learned potentials"}, "ground_state": {"method": "r²SCAN", "program": "dft", "energy_above_hull_meV_per_atom": 0}, "notes_on_the_results": {"notes": ["By their coarse meshes of k-points, the list's energies can be several meV off.", "Spins are parallel out to 2.45 Å, and opposed in all of the Ru–Ru pairs at 3.11 Å. The spins form (110) layers 2.2 to 2.8 Å apart, two up and two down.", "This is the lowest state found from 13 collinear starts. The list's distances and energies, per Ru, are from rougher runs with fewer k-points, on the structure relaxed from parallel spins. With the two compared states relaxed and with the full k-points, this state lies 10.9 meV per Ru below parallel spins. The list leaves out further states, from 0.0 up. In the list, the state at 0 is a metal.", "Without a U, the gap in r²SCAN of a compound with moments on an open d shell can be several times too narrow.", "The ground state leaves out spin–orbit coupling, which is strong on Ru, and can change or remove the moments, and with them the order and any gap."]}}